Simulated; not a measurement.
{"formula": "Ag2Ta2(P2O7)3", "space_group": "P6_3/m", "property": "effective masses", "method": {"name": "r²SCAN without spin–orbit coupling or phonons, as the bare bands' conductivity masses, averaged over each edge's carriers at 300 K", "program": "The DFT code and BoltzTraP2 26.3.1", "known_error": "We have no test on bands as narrow as its holes', whose masses depend strongly on the functional, and whose real carriers often hop as small polarons, while in our tests the electrons' masses of 12 semiconductors were 8% off HSE06's."}, "notes": ["A carrier's mass is the harmonic mean over directions.", "The distance to the next band is the least at one k-point, among the states within 0.1 eV of the edge.", "A density-of-states mass gives the effective density of states at 300 K, and can lie under the conductivity mass where a band isn't parabolic.", "Spin–orbit coupling on its heavy atoms can change the masses markedly.", "Values are capped at 50 mₑ. A heavier mass is only rough, and the interpolation's noise can make it far too light.", "The remaining notes are on the crystal's structure and ground state.", "r²SCAN puts Cu's and Ag's filled d levels too high, so such a compound's gap is typically 0.8 to 1.5 eV too narrow, and can close.", "With spin–orbit coupling a gap in r²SCAN is usually too narrow, so it needn't be nearer the real one than the gap without."], "caution": "Some of these results are doubtful; see the notes after them.", "structure": {"cell": {"a": 9.068, "c": 12.821}, "sites": [["Ag", "2a", 0, 0, 0.25], ["Ag", "2b", 0, 0, 0], ["Ta", "4f", "1/3", "2/3", 0.02], ["P", "12i", 0.0192, 0.365, 0.635], ["O", "6h", 0.4426, 0.398, 0.25], ["O", "12i", 0.059, 0.2266, 0.6276], ["O", "12i", 0.1376, 0.523, 0.5698], ["O", "12i", 0.1672, 0.688, 0.1075]], "relaxed_in": "r²SCAN", "starting_structure": "a guess, made by putting other elements into another crystal's structure, and relaxing or resizing it with learned potentials"}, "values": {"electron_mass_mₑ": 2.1, "electron_masses_by_direction_mₑ": {"in the ab plane": 1.8, "along c": 2.9}, "electron_density_of_states_mass_mₑ": 1.9, "effective_density_of_conduction_states_at_300_K_per_cm3": 6.5e+19, "conduction_bottom_at": "Γ", "distance_to_the_next_conduction_band_eV": 0.0, "hole_mass_mₑ": "over 50", "hole_masses_by_direction_mₑ": {"in the ab plane": "over 50", "along c": "over 50"}, "hole_density_of_states_mass_mₑ": 42, "effective_density_of_valence_states_at_300_K_per_cm3": 6.8e+21, "valence_top_at": "Γ", "distance_to_the_next_valence_band_eV": 0.0}, "ground_state": {"method": "r²SCAN", "program": "dft", "energy_above_hull_meV_per_atom": 0, "magnetic_order": "none"}, "notes_on_the_results": {"notes": ["Holes, whose edge lies at Γ: 680 mₑ in the ab plane and 110 along c, with a harmonic mean of 250. Their density-of-states mass, with all bands and valleys, is 41.9 mₑ. Two bands meet at the edge, to within 5 meV.", "A check of the slopes at some points suggests that the interpolation makes the holes about 8% too heavy.", "The remaining notes are on the crystal's structure and ground state.", "The ground state's band edges weren't searched for again with spin–orbit coupling, so its gap with that may be too wide."]}, "run_times": {"this_property": ["r²SCAN single point with band energies, 5 runs (62 atoms, 18 k-points): from 18 s (bands at 15 k-points) to 2.8 min (bands at 320 k-points) on 16 vCPUs (AMD EPYC), summing to 6.4 min.", "BoltzTraP2, band interpolation and Boltzmann transport (62 atoms, 20 bands, 56 irreducible k-points): 7 s on 4 vCPUs (AMD EPYC).", "Together these used 1.7 vCPU-hours."]}}